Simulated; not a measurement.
{"property": "the energy of A steps against B steps, from triangular islands", "crystal": "fcc Ir", "terrace": "(111)", "island_atoms": 6, "series": ["Triangular islands of Ir on Ir(111), by the island's size", "Triangular islands of 6 atoms on their own metals' close-packed faces, by the metal"], "method": "Plane-wave PAW DFT in VASP 6.6.1, in r²SCAN+rVV10, PBEsol and RPBE, with the dataset Ir (made for PBE), a cutoff of 400 eV and 0.3 eV of first-order Methfessel–Paxton smearing, from which the energies are extrapolated to none. In rVV10, b is 11.95. PBEsol relaxed the atoms, keeping their symmetry, until no force passed 0.013 eV/Å, with rough real-space projectors and 3 k-points in the whole zone. Each method's energy is a single point on that structure, stretched to the method's own bulk lattice, on 9 k-points in PBEsol and as dense a mesh in the others. The runs have no spin. There is no spin–orbit, zero-point or thermal term. No reconstruction was tried, though some real faces and edges have one. Each island lies on a 6×6 slab of 4 layers, whose lower half is held (150 atoms in all). The single points have a dipole correction.", "definitions": "Two equilateral islands of 6 Ir atoms, one layer high and on the crystal's own sites, point opposite ways. One has only A steps, with square microfacets, and the other only B steps, with triangular ones. A positive difference favours B steps. It includes the corners' difference and the islands' interaction with their periodic images, so it only approaches that of long steps. The outline is taken as that of a triangle with the island's area, 10.4 atomic lengths, where an atomic length is the distance between the terrace's nearest neighbours.", "known_errors": "It hasn't been checked against measurements. The slab's thickness and the cell's width weren't varied, so their errors are unknown.", "A_island's_energy_minus_the_B_island's_meV": {"r²SCAN+rVV10": 552, "PBEsol": 487, "RPBE": 534}, "that_for_each_atomic_length_of_outline_meV": {"r²SCAN+rVV10": 53.1, "PBEsol": 46.8, "RPBE": 51.4}, "agreement": "The methods agree on its sign, and their range is 12% of their mean.", "change_in_PBEsol's_difference_on_the_relaxation's_coarser_k_mesh_and_projectors": "+11 meV (2%)", "in_PBEsol": {"atomic_length_ang": 2.712, "A island": {"fall_by_relaxation_eV": 1.04, "mean_bond_within_the_island_ang": 2.578, "mean_height_above_the_clean_terrace_ang": 2.09, "work_function_eV": 5.26, "island's_atoms_ang": ["Ir 1.19 0.69 14.16", "Ir -0.04 -1.54 14.11", "Ir -1.36 -3.73 14.16", "Ir -1.36 0.74 14.11", "Ir -2.67 -1.54 14.11", "Ir -3.91 0.69 14.16"]}, "B island": {"fall_by_relaxation_eV": 1.35, "mean_bond_within_the_island_ang": 2.574, "mean_height_above_the_clean_terrace_ang": 2.1, "work_function_eV": 5.21, "island's_atoms_ang": ["Ir 1.52 0.88 14.13", "Ir 2.76 3.10 14.15", "Ir 4.07 5.29 14.13", "Ir 4.07 0.84 14.15", "Ir 5.38 3.10 14.15", "Ir 6.62 0.88 14.13"]}}, "bulk_lattices_ang": {"r²SCAN+rVV10": {"a": 3.848}, "PBEsol": {"a": 3.835}, "RPBE": {"a": 3.888}}, "run_times": ["r²SCAN+rVV10 fit of a bulk lattice, in VASP (1 atoms): 113 s on 16 vCPUs (AMD EPYC).", "PBEsol fit of a bulk lattice, in VASP (1 atoms): 34 s on 16 vCPUs (AMD EPYC).", "RPBE fit of a bulk lattice, in VASP (1 atoms): 33 s on 16 vCPUs (AMD EPYC).", "PBEsol relaxation of a slab, in VASP (4 atoms): 18 s on 16 vCPUs (AMD EPYC).", "PBEsol relaxation of a slab, in VASP, 2 runs (150 atoms): 3,475 to 3,557 s each on 32 vCPUs (AMD EPYC).", "r²SCAN+rVV10 single point of a slab, in VASP, 2 runs (150 atoms): 6,784 to 9,798 s each on 32 vCPUs (AMD EPYC).", "PBEsol single point of a slab, in VASP, 2 runs (150 atoms): 3,359 to 3,620 s each on 32 vCPUs (AMD EPYC, Intel Xeon).", "RPBE single point of a slab, in VASP, 2 runs (150 atoms): 3,840 to 4,532 s each on 32 vCPUs (AMD EPYC)."]}